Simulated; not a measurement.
{"formula": "Fr2SeCl6", "space_group": "Fm-3m", "property": "Bader charges", "method": {"name": "r²SCAN+rVV10, with Bader's analysis of the density", "program": "our DFT code", "known_error": "In our tests on over 100 crystals, our DFT code's and VASP's mean charges of an element differed by 0.01 e in the median, and by about 0.3 e at most, in perchlorates, where our DFT code's match a calculation with all the electrons."}, "notes": ["A Bader charge is not an oxidation state: in a salt it's usually smaller, and in an alloy it also counts how the atoms share the space.", "Our own script averages the atoms' charges, and gives any maximum of the density on a bond between two like atoms of a non-metal or metalloid to those atoms.", "The values leave out spin–orbit coupling.", "The remaining notes are on the crystal's structure and ground state.", "Nearly all the compounds of Fr from which the hull is built are copies of like elements' compounds, so a missing competing phase is likelier than usual.", "The gap of a halide in r²SCAN+rVV10 is typically 25 to 35% too narrow, by our tests."], "structure": {"cell": {"a": 10.36}, "sites": [["Fr", "8c", 0.25, 0.25, 0.25], ["Se", "4a", 0, 0, 0], ["Cl", "24e", 0.2341, 0, 0]], "relaxed_in": "r²SCAN+rVV10", "starting_structure": "a guess, made by putting other elements into another crystal's structure, with its cell estimated from like compounds, by learned potentials and a fit to DFT's volumes"}, "values": {"mean_charges_e": {"Fr": 0.89, "Se": 1.27, "Cl": -0.51}, "mean_basin_volumes_Å3": {"Fr": 39.3, "Se": 13.5, "Cl": 30.7}}, "ground_state": {"method": "r²SCAN+rVV10", "program": "our DFT code", "energy_above_hull_meV_per_atom": 0, "magnetic_order": "none"}, "run_times": {"this_property": ["Our DFT code, r²SCAN+rVV10 single point with Bader charges (9 atoms, 5×5×5 k-mesh): 31 s on 4 vCPUs (Intel Xeon)."]}}